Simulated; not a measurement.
{"material": "Fm-3m PrH₂(110) on I4/mmm Ba₂PbO₄(001)", "family": "metals on semiconductors and insulators", "design": {"substrate": "Ba2PbO4", "film": "PrH2", "fit": 1}, "method": "One abrupt interface between two stoichiometric slabs in vacuum, at 0 K, with the film strained to the substrate. Indices are on the axes of each space group's standard setting. Each crystal was relaxed beforehand in r²SCAN+rVV10 in VASP. The learned potential PET-MAD ranked its faces and endings, and with D3 chose the arrangement, and but for magnetic metals and some other magnets set the film's thinning and inner displacements and each slab's far face, which DFT holds as they are. r²SCAN+rVV10 in our DFT code (PAW, 480 eV, dipole correction) relaxed up to 6 Å on each side of the interface, and the same atoms of each slab alone, for up to three pairs of endings. The values are those of the pair with the highest work of separation less the cost of its two cuts, which is the potential's less what the bare slabs gain in DFT. Band edges are those of the unstrained bulk crystals in HSE06, plus any spin–orbit shift from r²SCAN in VASP, lined up by the atoms' potentials in each slab's middle, and followed to the interface along any field there.", "check_against_measurements": {"summary": "The barriers were compared with published measurements on 249 pairs, whatever face was measured and with a pair's two barriers related by its measured gap, and were 0.45 eV off for electrons and 0.53 for holes (root mean square), with the largest misses on wide gaps. Their differences between two substrates under one metal beat predicting none, though for electrons only narrowly without the gaps of over 5 eV, but those between two metals on one substrate didn't: they were 0.44 eV off against 0.38, though 70% of those measured at 0.2 eV or more had the right sign. The works were compared with those of 62 pairs, mostly from liquid drops on ceramics or glass and then raised by 28% (the median by which the solid metals' calculated surface energies exceed their liquids' measured surface tensions), and were 0.76 J/m² too high on average, most of all on nitrides, SiC and diamond, and their differences were worse than predicting none (1.04 against 0.54 J/m²). The dipole is unchecked. Where two metals' barriers were calculated to differ by 0.65 eV or more, the measured difference was typically a third of that, so a ranking of metals is the calculation's, and may not hold in real contacts. The 25 electron barriers that were calculated at 0.6 eV or less, with 1.5 eV or more for holes, were 0.5 eV too low on average. About a fifth of the library was added after this comparison: most of its magnets, ordered alloys and semimetals, every crystal of over 24 atoms, and those with Pr, Nd or a noble gas. Eleven electron barriers with those metals, seven of them Cr's, were then 0.77 eV off, or 0.43 without Cr on BN, which was 2.2 eV too low. Three more were stopped unfinished.", "properties": {"electron barrier": {"bar": "missed, with an error in a change of substrate of 0.63 eV, against a bar of 0.40 and 1.31 for predicting no change", "least_change_taken_as_resolved": "0.65 eV"}, "hole barrier": {"bar": "missed, with an error in a change of substrate of 0.80 eV, against a bar of 0.40 and 1.71 for predicting no change", "least_change_taken_as_resolved": "0.8 eV"}}, "failed": {"a barrier's change between two metals on one substrate": "an error of 0.44 eV, against a bar of 0.40 and 0.38 for predicting no change", "work of separation": "an error in a change of 1.04 J/m², against a bar of 0.45 and 0.54 for predicting no change"}}, "known_limit": "Against measurements of liquid metals on crystals with a gap, this method's works of separation did worse than predicting no change. They are those of ideal, clean faces, and can be many times the measured ones, above all on diamond, SiC and nitrides. Our DFT code often warns that a k-mesh, which is shifted off Γ, lacks the crystal's symmetry. For 107 bulk crystals with that warning, the HSE06 gaps were within 0.1 eV of VASP's. Its effect on the slabs is untested.", "warnings": ["The 4f electrons of Pr are held in the core, as for a trivalent atom, by pslibrary's PAW files with an added f projector that was set by agreement with VASP.", "Nothing tests how far the two crystals would react in time, or whether this interface could be grown. Other faces, endings or oxygen contents can give very different values."], "caution": "Some of these results are doubtful; see the notes after them.", "substrate": {"formula": "Ba2PbO4", "space_group": "I4/mmm", "lattice_lengths_A": [4.31, 4.31, 13.245], "face": "(001)", "cells_in_the_ending": 1, "outer_planes_before_relaxing": "BaO, PbO₂ at 2.2 Å", "on_the_relaxed_bare_face": "each element's outermost atom lies at a depth of 0.0 Å for O, 0.2 Å for Ba and 2.1 Å for Pb", "hse06_gap_eV": 2.41, "r2scan_rvv10_gap_without_spin_orbit_coupling_eV": 1.74, "spin_orbit_coupling_included": true, "bare_ionisation_energy_eV": 4.86, "bare_electron_affinity_eV": 2.45}, "film": {"formula": "PrH2", "space_group": "Fm-3m", "lattice_lengths_A": [5.542, 5.542, 5.542], "face": "(110)", "cells_in_the_ending": 1, "outer_planes_before_relaxing": "PrH₂, PrH₂ at 2.0 Å", "on_the_relaxed_bare_face": "each element's outermost atom lies at a depth of 0.0 Å for H and 0.2 Å for Pr", "note": "The lattice lengths are the unstrained crystal's, and the bare levels the strained film's.", "bare_work_function_eV": 1.94}, "fit": "5 cells of PrH₂(110) on 6 of Ba₂PbO₄(001), with [1-11] along [2-10], in 111.5 Å² and 216 atoms; the film is strained by +4.4% and −1.6% in the plane and −1.4% along its normal", "values": {"electron_barrier_eV": -0.13, "hole_barrier_eV": 2.54, "work_of_separation_J_per_m2": 1.57, "shortest_distance_across_A": 2.1, "interface_dipole_eV": -0.38}, "standard_errors": {"electron_barrier_eV": 0.2, "hole_barrier_eV": 0.2, "interface_dipole_eV": 0.2}, "definitions": {"electron_barrier_eV": "The substrate's conduction edge less the Fermi level.", "hole_barrier_eV": "The Fermi level less the substrate's valence edge.", "work_of_separation_J_per_m2": "The energy to part the interface into two relaxed slabs, with the film still strained.", "shortest_distance_across_A": "The shortest distance between an atom of the substrate and one of the film.", "interface_dipole_eV": "How far joining raises the film's levels against the substrate's, from where a common vacuum level puts them.", "standard_errors": "Rough allowances for tied endings, a field in a slab, charge in r²SCAN's bands or a semimetal's gap on the k-mesh. They aren't statistical, and leave out the method's own error."}, "search": ["the learned potential PET-MAD, with D3's dispersion, relaxed 32 placings, and has a work of separation of 2.14 J/m² for this one", "Ba₂PbO₄ ends, before relaxing and in one cell of its face, in BaO, PbO₂ at 2.2 Å", "PrH₂ ends, before relaxing and in one cell of its face, in PrH₂, PrH₂ at 2.0 Å", "the potential has no spin, and was given La in place of Pr"], "other_endings": [], "bonding": "shortest distance across 2.10 Å (Pr–O, the film's atom first); contacts within 1.17 times their covalent radii and 0.7 Å of both atoms' shortest: Pr–O 7.2 per nm² at 2.10–2.49 Å", "structure": {"cell_A": [[4.31, 8.621, 0.0], [-8.621, 8.621, 0.0], [0.0, 0.0, 44.8]], "symbols": "O Ba Pb O O Ba O O Ba Pb O O Ba O O Ba Pb O O Ba O O Ba Pb O O Ba O O Ba Pb O O Ba O O Ba Pb O O Ba O O Ba Pb O O Ba O O Ba Pb O O Ba O O Ba Pb O O Ba O O Ba Pb O O Ba O O Ba Pb O O Ba O O Ba Pb O O Ba O O Ba Pb O O Ba O O Ba Pb O O Ba O O Ba Pb O O Ba O O Ba Pb O O Ba O O Ba Pb O O Ba O O Ba Pb O O Ba O Pr H H Pr H H Pr H H Pr H H Pr H H Pr H H Pr H H Pr H H Pr H H Pr H H Pr H H Pr H H Pr H H Pr H H Pr H H Pr H H Pr H H Pr H H Pr H H Pr H H Pr H H Pr H H Pr H H Pr H H Pr H H Pr H H Pr H H Pr H H Pr H H Pr H H", "substrate_atoms": 126, "positions_from_the_learned_potential_A": [[-0.01, 12.93, 6.81], [-2.16, 6.46, 7.03], [-0.0, 8.62, 8.94], [-2.16, 8.62, 8.93], [-0.01, 6.47, 8.93], [-2.16, 6.46, 10.86], [-0.0, 8.63, 11.1], [-2.16, 6.47, 13.39], [-0.0, 8.62, 13.64], [-2.16, 6.47, 15.56], [-0.0, 6.47, 15.56], [-2.16, 8.62, 15.56], [-4.31, 4.31, 17.47], [-2.16, 6.47, 17.72], [0.13, 12.48, 19.99], [-2.09, 6.4, 20.29], [0.03, 12.82, 22.11], [-2.11, 4.29, 22.47], [-4.35, 6.42, 22.05], [-2.18, 6.58, 24.12], [-1.87, 8.67, 25.6], [-4.32, 8.62, 6.81], [-2.16, 10.77, 7.03], [-0.0, 12.93, 8.94], [-2.16, 12.93, 8.93], [-0.01, 10.78, 8.93], [-2.16, 10.77, 10.86], [-4.31, 4.32, 11.1], [-2.16, 10.78, 13.39], [-0.0, 12.93, 13.64], [-2.16, 10.78, 15.56], [-0.0, 10.78, 15.56], [-2.16, 12.93, 15.56], [-4.31, 8.62, 17.47], [-2.16, 10.78, 17.72], [-4.76, 8.78, 20.01], [-2.11, 10.77, 20.2], [-4.4, 8.63, 22.13], [-2.18, 8.64, 22.0], [-4.37, 10.74, 22.78], [-2.24, 10.75, 24.38], [-4.26, 5.97, 25.67], [-4.32, 12.93, 6.81], [-2.16, 15.08, 7.03], [-4.31, 8.62, 8.94], [-6.47, 8.62, 8.93], [-4.32, 6.47, 8.93], [-2.16, 15.08, 10.86], [-4.31, 8.63, 11.1], [-6.47, 6.47, 13.39], [-4.31, 8.62, 13.64], [-2.16, 15.09, 15.56], [-4.31, 6.47, 15.56], [-6.47, 8.62, 15.56], [-4.31, 12.93, 17.47], [-2.16, 15.09, 17.72], [-4.71, 12.89, 20.04], [-2.2, 15.12, 20.22], [-4.42, 12.88, 22.19], [-2.19, 12.87, 22.13], [-4.31, 15.03, 22.5], [-2.05, 14.74, 24.15], [0.2, 2.01, 26.34], [4.3, 8.62, 6.81], [-6.47, 10.77, 7.03], [-4.31, 12.93, 8.94], [2.15, 4.31, 8.93], [-4.32, 10.78, 8.93], [-6.47, 10.77, 10.86], [-4.31, 12.94, 11.1], [-6.47, 10.78, 13.39], [-4.31, 12.93, 13.64], [-6.47, 10.78, 15.56], [-4.31, 10.78, 15.56], [2.16, 4.31, 15.56], [-8.62, 8.62, 17.47], [-6.47, 10.78, 17.72], [-8.51, 8.55, 20.07], [-6.52, 10.79, 20.14], [-8.56, 8.57, 22.24], [-6.45, 8.5, 23.05], [0.14, 2.15, 22.58], [-6.55, 10.73, 24.29], [-3.29, 12.9, 25.71], [-0.01, 4.31, 6.81], [2.15, 6.46, 7.03], [4.31, 8.62, 8.94], [2.15, 8.62, 8.93], [-4.32, 15.09, 8.93], [2.15, 6.46, 10.86], [-0.0, 0.01, 11.1], [2.16, 6.47, 13.39], [4.31, 8.62, 13.64], [2.16, 6.47, 15.56], [-4.31, 15.09, 15.56], [2.16, 8.62, 15.56], [0.0, 4.31, 17.47], [2.16, 6.47, 17.72], [0.13, 4.28, 20.03], [2.17, 6.5, 20.22], [0.09, 4.34, 22.2], [2.16, 4.35, 23.06], [0.07, 6.54, 22.2], [1.98, 6.64, 24.42], [1.67, 8.9, 26.01], [-0.01, 8.62, 6.81], [2.15, 10.77, 7.03], [-0.0, 4.31, 8.94], [-2.16, 4.31, 8.93], [-0.01, 2.16, 8.93], [2.15, 10.77, 10.86], [-0.0, 4.32, 11.1], [-2.16, 2.16, 13.39], [-0.0, 4.31, 13.64], [2.16, 10.78, 15.56], [-0.0, 2.16, 15.56], [-2.16, 4.31, 15.56], [0.0, 8.62, 17.47], [2.16, 10.78, 17.72], [0.22, 8.92, 20.02], [-2.09, 2.14, 20.18], [0.03, 8.74, 22.16], [2.19, 8.74, 22.63], [-0.02, 10.8, 23.04], [-2.0, 2.19, 24.26], [-0.14, 6.26, 25.65], [-1.25, 4.4, 37.73], [-3.59, 4.76, 37.99], [1.09, 4.03, 37.98], [-6.85, 11.29, 36.0], [-0.61, 3.1, 35.95], [-1.9, 5.69, 35.95], [-1.25, 4.39, 33.97], [-0.19, 6.58, 33.97], [2.0, 10.82, 33.97], [-6.85, 11.28, 32.0], [-0.61, 3.12, 31.98], [-1.91, 5.72, 32.03], [-1.3, 4.49, 30.02], [-0.13, 6.56, 30.07], [1.07, 3.96, 30.0], [-7.14, 11.27, 27.96], [-0.68, 2.99, 28.52], [-1.87, 5.76, 28.12], [-3.84, 9.57, 37.73], [-6.17, 9.93, 37.99], [-1.5, 9.2, 37.98], [-0.82, 7.84, 36.0], [-3.19, 8.27, 35.95], [-4.49, 10.86, 35.95], [-3.84, 9.56, 33.97], [-2.78, 11.76, 33.97], [-4.9, 7.37, 33.97], [-0.82, 7.87, 31.98], [-3.22, 8.3, 31.93], [-4.47, 10.8, 31.94], [-3.84, 9.54, 29.88], [-2.79, 11.72, 29.91], [-1.51, 9.22, 30.11], [-0.55, 7.84, 27.07], [-3.04, 8.16, 28.23], [-4.66, 10.84, 27.93], [2.2, 6.12, 37.73], [-0.14, 6.48, 37.99], [-4.09, 14.37, 37.98], [-3.41, 13.01, 36.0], [-5.78, 13.44, 35.95], [1.55, 7.41, 35.95], [2.2, 6.12, 33.97], [3.25, 8.31, 33.97], [1.14, 3.92, 33.97], [-3.41, 12.98, 31.98], [-5.79, 13.44, 31.99], [1.56, 7.4, 31.96], [2.2, 6.11, 29.97], [3.3, 8.27, 30.02], [-4.05, 14.25, 29.97], [-3.45, 12.99, 27.76], [-5.86, 13.37, 28.01], [1.7, 7.44, 28.24], [-0.39, 11.29, 37.73], [-2.73, 11.65, 37.99], [1.95, 10.93, 37.98], [2.63, 9.56, 36.0], [0.26, 9.99, 35.95], [-1.04, 12.58, 35.95], [-0.39, 11.29, 33.97], [-3.64, 4.86, 33.97], [-1.45, 9.09, 33.97], [2.64, 9.57, 31.99], [0.26, 10.03, 31.95], [-1.03, 12.55, 31.96], [-0.38, 11.29, 29.91], [-3.66, 4.86, 29.98], [1.97, 10.89, 30.05], [2.73, 9.52, 27.74], [0.39, 9.99, 28.19], [-1.07, 12.62, 28.07], [-7.28, 7.85, 37.73], [3.31, 8.2, 37.99], [-4.95, 7.48, 37.98], [-4.27, 6.11, 36.0], [-2.33, 15.16, 35.95], [-7.94, 9.14, 35.95], [-7.28, 7.84, 33.97], [-6.23, 10.03, 33.97], [-4.03, 14.26, 33.97], [-4.28, 6.12, 32.0], [-2.34, 15.14, 32.01], [-7.92, 9.1, 31.96], [-7.25, 7.77, 30.0], [-6.26, 10.01, 29.97], [-4.9, 7.38, 29.97], [-4.18, 6.14, 27.72], [-2.32, 15.13, 28.0], [-7.9, 9.11, 28.33]], "relaxed_positions_A": [[-0.01, 12.93, 6.81], [-2.16, 6.46, 7.03], [-0.0, 8.62, 8.94], [-2.16, 8.62, 8.93], [-0.01, 6.47, 8.93], [-2.16, 6.46, 10.86], [-0.0, 8.63, 11.1], [-2.16, 6.47, 13.39], [0.0, 8.62, 13.64], [-2.16, 6.47, 15.56], [0.0, 6.47, 15.56], [-2.16, 8.62, 15.56], [-4.31, 4.31, 17.47], [-2.16, 6.47, 17.72], [-0.13, 12.34, 19.96], [-2.0, 6.22, 20.27], [0.0, 12.72, 22.04], [-2.21, 3.9, 21.98], [-4.26, 6.19, 21.93], [-2.21, 6.38, 24.23], [-1.72, 8.64, 25.23], [-4.32, 8.62, 6.81], [-2.16, 10.77, 7.03], [-0.0, 12.93, 8.94], [-2.16, 12.93, 8.93], [-0.01, 10.78, 8.93], [-2.16, 10.77, 10.86], [-4.31, 4.32, 11.1], [-2.16, 10.78, 13.39], [0.0, 12.93, 13.64], [-2.16, 10.78, 15.56], [0.0, 10.78, 15.56], [-2.16, 12.93, 15.56], [-4.31, 8.62, 17.47], [-2.16, 10.78, 17.72], [-4.9, 8.71, 20.08], [-2.39, 10.88, 20.16], [-4.18, 8.52, 22.16], [-2.15, 8.56, 21.15], [-4.28, 10.83, 22.58], [-2.2, 10.91, 24.48], [-4.36, 6.53, 25.67], [-4.32, 12.93, 6.81], [-2.16, 15.08, 7.03], [-4.31, 8.62, 8.94], [-6.47, 8.62, 8.93], [-4.32, 6.47, 8.93], [-2.16, 15.08, 10.86], [-4.31, 8.63, 11.1], [-6.47, 6.47, 13.39], [-4.31, 8.62, 13.64], [-2.16, 15.09, 15.56], [-4.31, 6.47, 15.56], [-6.47, 8.62, 15.56], [-4.31, 12.93, 17.47], [-2.16, 15.09, 17.72], [-4.52, 12.77, 20.02], [-2.14, 15.16, 20.28], [-4.35, 12.9, 22.15], [-2.2, 12.86, 22.15], [-4.25, 15.01, 22.27], [-1.97, 14.7, 24.19], [0.11, 1.92, 26.08], [4.3, 8.62, 6.81], [-6.47, 10.77, 7.03], [-4.31, 12.93, 8.94], [2.15, 4.31, 8.93], [-4.32, 10.78, 8.93], [-6.47, 10.77, 10.86], [-4.31, 12.94, 11.1], [-6.47, 10.78, 13.39], [-4.31, 12.93, 13.64], [-6.47, 10.78, 15.56], [-4.31, 10.78, 15.56], [2.16, 4.31, 15.56], [-8.62, 8.62, 17.47], [-6.47, 10.78, 17.72], [-8.49, 8.59, 20.04], [-6.49, 10.79, 20.25], [-8.54, 8.55, 22.18], [-6.59, 8.42, 22.95], [0.28, 2.04, 22.41], [-6.44, 10.67, 24.21], [-3.57, 12.99, 25.49], [-0.01, 4.31, 6.81], [2.15, 6.46, 7.03], [4.31, 8.62, 8.94], [2.15, 8.62, 8.93], [-4.32, 15.09, 8.93], [2.15, 6.46, 10.86], [-0.0, 0.01, 11.1], [2.16, 6.47, 13.39], [4.31, 8.62, 13.64], [2.16, 6.47, 15.56], [-4.31, 15.09, 15.56], [2.16, 8.62, 15.56], [0.0, 4.31, 17.47], [2.16, 6.47, 17.72], [0.24, 4.4, 20.12], [2.09, 6.49, 20.33], [0.04, 4.36, 22.34], [2.3, 4.34, 22.86], [-0.01, 6.75, 22.3], [1.93, 6.63, 24.4], [1.54, 8.88, 25.83], [-0.01, 8.62, 6.81], [2.15, 10.77, 7.03], [-0.0, 4.31, 8.94], [-2.16, 4.31, 8.93], [-0.01, 2.16, 8.93], [2.15, 10.77, 10.86], [-0.0, 4.32, 11.1], [-2.16, 2.16, 13.39], [0.0, 4.31, 13.64], [2.16, 10.78, 15.56], [0.0, 2.16, 15.56], [-2.16, 4.31, 15.56], [0.0, 8.62, 17.47], [2.16, 10.78, 17.72], [0.62, 8.62, 19.94], [-2.0, 1.99, 20.19], [-0.11, 8.86, 22.01], [2.36, 8.68, 22.62], [-0.0, 12.23, 24.07], [-2.04, 2.18, 24.22], [-0.12, 6.13, 25.67], [-1.35, 4.44, 37.36], [-3.69, 4.8, 37.62], [0.98, 4.07, 37.61], [-6.96, 11.33, 35.62], [-0.71, 3.14, 35.58], [-2.0, 5.73, 35.58], [-1.35, 4.43, 33.6], [-0.3, 6.62, 33.6], [1.9, 10.86, 33.6], [-6.95, 11.32, 31.67], [-0.69, 3.14, 31.71], [-2.03, 5.78, 31.72], [-1.38, 4.49, 29.78], [-0.23, 6.59, 29.75], [0.97, 4.0, 29.75], [-7.26, 11.27, 27.79], [-0.86, 3.12, 28.11], [-2.07, 5.75, 27.96], [-3.94, 9.61, 37.36], [-6.28, 9.97, 37.62], [-1.6, 9.24, 37.61], [-0.92, 7.88, 35.62], [-3.29, 8.31, 35.58], [-4.59, 10.9, 35.58], [-3.94, 9.6, 33.6], [-2.88, 11.8, 33.6], [-5.0, 7.41, 33.6], [-0.92, 7.9, 31.65], [-3.3, 8.31, 31.65], [-4.59, 10.89, 31.69], [-3.93, 9.63, 29.7], [-2.87, 11.75, 29.67], [-1.6, 9.28, 29.84], [-0.5, 7.92, 26.9], [-3.15, 8.24, 28.07], [-4.76, 10.85, 27.68], [2.1, 6.16, 37.36], [-0.24, 6.52, 37.62], [-4.19, 14.41, 37.61], [-3.51, 13.05, 35.62], [-5.88, 13.48, 35.58], [1.44, 7.45, 35.58], [2.1, 6.16, 33.6], [3.15, 8.35, 33.6], [1.04, 3.96, 33.6], [-3.52, 13.03, 31.67], [-5.87, 13.46, 31.72], [1.45, 7.47, 31.67], [2.1, 6.13, 29.75], [3.2, 8.28, 29.8], [-4.17, 14.35, 29.73], [-3.62, 13.05, 27.63], [-5.98, 13.35, 27.84], [1.82, 7.39, 27.95], [-0.49, 11.33, 37.36], [-2.83, 11.69, 37.62], [1.85, 10.96, 37.61], [2.53, 9.6, 35.62], [0.15, 10.03, 35.58], [-1.14, 12.62, 35.58], [-0.49, 11.33, 33.6], [-3.74, 4.9, 33.6], [-1.55, 9.13, 33.6], [2.57, 9.63, 31.68], [0.18, 10.03, 31.67], [-1.15, 12.62, 31.68], [-0.47, 11.32, 29.7], [-3.73, 4.84, 29.8], [1.88, 10.94, 29.82], [2.72, 9.53, 27.57], [0.4, 10.04, 28.04], [-1.2, 12.63, 27.82], [-7.39, 7.89, 37.36], [3.21, 8.24, 37.62], [-5.05, 7.52, 37.61], [-4.37, 6.15, 35.62], [-2.43, 15.2, 35.58], [-8.04, 9.18, 35.58], [-7.39, 7.88, 33.6], [-6.33, 10.07, 33.6], [-4.14, 14.3, 33.6], [-4.4, 6.14, 31.72], [-2.43, 15.16, 31.74], [-8.02, 9.17, 31.71], [-7.38, 7.85, 29.81], [-6.34, 10.03, 29.73], [-5.03, 7.5, 29.78], [-4.32, 6.27, 27.74], [-2.46, 15.15, 27.88], [-7.94, 9.06, 28.06]], "largest_force_eV_per_A": 0.04}, "notes_on_the_results": {"warnings": ["The Fermi level has reached r²SCAN's own conduction band, whose carriers hold it back, so the barriers are less sure. The edges are read just behind the relaxed atoms.", "A negative barrier's size isn't reliable, since the edges were corrected after the charge had settled, and the k-mesh misses the band's extremum. It means that there is little or no barrier, and that the other is about the gap.", "The joined cell has rearranged, moving an atom of O in Ba₂PbO₄ by 4.9 Å, and another search could end elsewhere.", "The crystals have begun to react or mix, and the values include that. These atoms have lost at least half of their shortest bonds to their own crystal, and are bonded to the other: 6 O of Ba₂PbO₄ (from Pb to Pr)."]}, "run_times": ["structure search with the learned potential PET-MAD and D3 (216 atoms): 944 s on 16 vCPUs (AMD EPYC).", "r²SCAN+rVV10 potentials and edges of a bulk crystal in our DFT code (7 atoms): 9 s on 16 vCPUs (Intel Xeon).", "HSE06 band edges of a bulk crystal in our DFT code (7 atoms): 12 s on 16 vCPUs (Intel Xeon).", "r²SCAN+rVV10 relaxation of a slab in our DFT code, 4 runs (90 to 216 atoms): 55 to 2,168 s each on 16 vCPUs (AMD EPYC).", "r²SCAN+rVV10 single point of a slab in our DFT code (216 atoms): 249 s on 60 vCPUs (Intel Xeon).", "r²SCAN+rVV10 single point of a slab in our DFT code, 2 runs (90 to 126 atoms): 31 to 223 s each on 16 vCPUs (AMD EPYC)."]}